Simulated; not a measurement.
{"material": "I4₁md TaP(001) on Pm-3m KTaO₃(110)", "family": "metals on semiconductors and insulators", "design": {"substrate": "KTaO3", "film": "TaP", "fit": 1}, "method": "One abrupt interface between two stoichiometric slabs in vacuum, at 0 K, with the film strained to the substrate. The bulk runs that line the slabs up are on that build too, but HSE06's edges are from an earlier one, and keep the places that they have there against the middle of r²SCAN+rVV10's gap. Indices are on the axes of each space group's standard setting. Each crystal was relaxed beforehand in r²SCAN+rVV10 in VASP. The learned potential PET-MAD ranked its faces and endings, and with D3 chose the arrangement, and but for magnetic metals and some other magnets set the film's thinning and inner displacements and each slab's far face, which DFT holds as they are. On earlier builds of our DFT code (PAW, 480 eV, dipole correction), r²SCAN+rVV10 first relaxed up to 6 Å on each side of the interface, and the same atoms of each slab alone, for up to three pairs of endings. The reported pair is the one that then had the highest work of separation less the cost of its two cuts, which is the potential's less what the bare slabs gain in DFT. The (001) of TaP is cut with its metal outermost. Wherever its bare slab's outer plane isn't yet wholly of P, the method starts that slab again with its outer bilayer slid and turned over, so that each Ta lies over an atom of P in the next bilayer, and each P over one of Ta. The film is then joined to the substrate again. PET-MAD, with D3, tries 48 placings of the two relaxed slabs as rigid bodies, and r²SCAN+rVV10 relaxes the best. That cell ends within 0.05 J/m² of the first, so the first is reported. In the reported joined cell, TaP's outer plane is still wholly of Ta. The other bare slab is the search's own, and may not be its lowest. Band edges are those of the unstrained bulk crystals in HSE06, plus any spin–orbit shift, lined up by the atoms' potentials in each slab's middle, and followed to the interface along any field there. The spin–orbit shifts of KTaO₃ are from r²SCAN in VASP.", "check_against_measurements": {"summary": "The barriers were compared with published measurements on 249 pairs, whatever face was measured and with a pair's two barriers related by its measured gap, and were 0.45 eV off for electrons and 0.53 for holes (root mean square), with the largest misses on wide gaps. Their differences between two substrates under one metal beat predicting none, though for electrons only narrowly without the gaps of over 5 eV, but those between two metals on one substrate didn't: they were 0.44 eV off against 0.38, though 70% of those measured at 0.2 eV or more had the right sign. The works were compared with those of 62 pairs, mostly from liquid drops on ceramics or glass and then raised by 28% (the median by which the solid metals' calculated surface energies exceed their liquids' measured surface tensions), and were 0.76 J/m² too high on average, most of all on nitrides, SiC and diamond, and their differences were worse than predicting none (1.04 against 0.54 J/m²). The dipole is unchecked. Where two metals' barriers were calculated to differ by 0.65 eV or more, the measured difference was typically a third of that, so a ranking of metals is the calculation's, and may not hold in real contacts. The 25 electron barriers that were calculated at 0.6 eV or less, with 1.5 eV or more for holes, were 0.5 eV too low on average. About a fifth of the library was added after this comparison: most of its magnets, ordered alloys and semimetals, every crystal of over 24 atoms, and those with Pr, Nd or a noble gas. Eleven electron barriers with those metals, seven of them Cr's, were then 0.77 eV off, or 0.43 without Cr on BN, which was 2.2 eV too low. Three more were stopped unfinished.", "properties": {"electron barrier": {"bar": "missed, with an error in a change of substrate of 0.63 eV, against a bar of 0.40 and 1.31 for predicting no change", "least_change_taken_as_resolved": "0.65 eV"}, "hole barrier": {"bar": "missed, with an error in a change of substrate of 0.80 eV, against a bar of 0.40 and 1.71 for predicting no change", "least_change_taken_as_resolved": "0.8 eV"}}, "failed": {"a barrier's change between two metals on one substrate": "an error of 0.44 eV, against a bar of 0.40 and 0.38 for predicting no change", "work of separation": "an error in a change of 1.04 J/m², against a bar of 0.45 and 0.54 for predicting no change"}}, "known_limit": "Against measurements of liquid metals on crystals with a gap, this method's works of separation did worse than predicting no change. They are those of ideal, clean faces, and can be many times the measured ones, above all on diamond, SiC and nitrides.", "warnings": ["Nothing tests how far the two crystals would react in time, or whether this interface could be grown. Other faces, endings or oxygen contents can give very different values."], "caution": "Some of these results are doubtful; see the notes after them.", "substrate": {"formula": "KTaO3", "space_group": "Pm-3m", "lattice_lengths_A": [3.982, 3.982, 3.982], "face": "(110)", "cells_in_the_ending": 1, "outer_planes_before_relaxing": "O, KTaO at 1.4 Å, O₂ at 2.8 Å (the cut goes through a plane of O₂, and leaves it partly filled, with O)", "on_the_relaxed_bare_face": "each element's outermost atom lies at a depth of 0.0 Å for O, 0.7 Å for K and 1.4 Å for Ta", "hse06_gap_eV": 3.43, "r2scan_rvv10_gap_without_spin_orbit_coupling_eV": 2.64, "spin_orbit_coupling_included": true, "bare_ionisation_energy_eV": 7.57, "bare_electron_affinity_eV": 4.14}, "film": {"formula": "TaP", "space_group": "I4_1md", "lattice_lengths_A": [3.318, 3.318, 11.35], "face": "(001)", "cells_in_the_ending": 1, "outer_planes_before_relaxing": "Ta, P at 0.9 Å, Ta at 2.8 Å", "on_the_relaxed_bare_face": "each element's outermost atom lies at a depth of 0.0 Å for P and 0.9 Å for Ta", "note": "The lattice lengths are the unstrained crystal's, and the bare levels the strained film's.", "bare_work_function_eV": 4.42}, "fit": "6 cells of TaP(001) on 3 of KTaO₃(110), with [010] along [1-11], in 67.3 Å² and 165 atoms; the film is strained by +3.9% and −2.0% in the plane and −0.5% along its normal", "values": {"electron_barrier_eV": null, "hole_barrier_eV": null, "work_of_separation_J_per_m2": 0.74, "shortest_distance_across_A": null, "interface_dipole_eV": null}, "standard_errors": {}, "definitions": {"electron_barrier_eV": "The substrate's conduction edge less the Fermi level.", "hole_barrier_eV": "The Fermi level less the substrate's valence edge.", "work_of_separation_J_per_m2": "The energy to part the interface into two relaxed slabs, with the film still strained.", "shortest_distance_across_A": "The shortest distance between an atom of the substrate and one of the film.", "interface_dipole_eV": "How far joining raises the film's levels against the substrate's, from where a common vacuum level puts them."}, "search": ["the learned potential PET-MAD, with D3's dispersion, relaxed 32 placings, and has a work of separation of 2.32 J/m² for this one, against its own bare slabs", "KTaO₃ ends, before relaxing and in one cell of its face, in O, KTaO at 1.4 Å, O₂ at 2.8 Å (the cut goes through a plane of O₂, and leaves it partly filled, with O)", "TaP ends, before relaxing and in one cell of its face, in Ta, P at 0.9 Å, Ta at 2.8 Å"], "other_endings": [], "bonding": null, "structure": {"cell_A": [[3.982, 5.631, 0.0], [-7.964, 5.631, 0.0], [0.0, 0.0, 46.08]], "symbols": "O K Ta O O O K Ta O O O K Ta O O O K Ta O O O K Ta O O O K Ta O O O K Ta O O O K Ta O O O K Ta O O O K Ta O O O K Ta O O O K Ta O O O K Ta O O O K Ta O O O K Ta O O O K Ta O O O K Ta O O O K Ta O O O K Ta O O O K Ta O O O K Ta O O P Ta P Ta P Ta P Ta P Ta P Ta P Ta P Ta P Ta P Ta P Ta P Ta P Ta P Ta P Ta P Ta P Ta P Ta P Ta P Ta P Ta P Ta P Ta P Ta P Ta P Ta P Ta P Ta P Ta P Ta", "substrate_atoms": 105, "positions_from_the_learned_potential_A": [[-1.99, 9.61, 6.55], [-3.98, 5.55, 7.32], [-2.0, 8.53, 7.99], [-3.98, 8.21, 7.91], [-1.99, 6.77, 9.1], [-1.99, 9.72, 9.39], [-3.98, 8.45, 10.73], [-1.99, 5.68, 10.67], [-3.98, 5.62, 10.71], [-1.99, 9.86, 12.09], [-1.99, 7.04, 12.09], [-3.98, 5.63, 13.5], [-1.99, 8.45, 13.5], [-3.98, 8.45, 13.5], [-1.99, 7.04, 14.9], [-1.99, 9.86, 14.9], [-3.98, 8.45, 16.31], [-1.99, 5.63, 16.31], [-3.98, 5.63, 16.31], [-1.99, 9.86, 17.72], [-1.99, 7.04, 17.72], [-3.98, 5.63, 19.13], [-1.99, 8.45, 19.13], [-3.98, 8.45, 19.13], [-1.98, 7.08, 20.61], [-5.97, 4.26, 20.52], [-3.99, 8.42, 21.97], [-2.0, 5.66, 21.92], [-3.96, 5.66, 22.01], [-1.99, 9.76, 23.26], [-1.99, 7.11, 23.56], [-3.95, 5.66, 24.63], [-1.96, 8.45, 24.99], [-4.05, 8.42, 25.12], [-6.01, 4.63, 25.67], [1.99, 3.97, 6.55], [-3.98, 11.18, 7.32], [1.98, 2.9, 7.99], [-0.0, 2.58, 7.91], [-5.97, 6.77, 9.1], [1.99, 4.09, 9.39], [-0.0, 2.82, 10.73], [-5.97, 5.68, 10.67], [-3.98, 11.25, 10.71], [1.99, 4.22, 12.09], [-5.97, 7.04, 12.09], [0.0, 0.0, 13.5], [1.99, 2.82, 13.5], [-0.0, 2.82, 13.5], [-5.97, 7.04, 14.9], [1.99, 4.22, 14.9], [-0.0, 2.82, 16.31], [-5.97, 5.63, 16.31], [0.0, 0.0, 16.31], [1.99, 4.22, 17.72], [-5.97, 7.04, 17.72], [0.0, 0.0, 19.13], [1.99, 2.82, 19.13], [-0.0, 2.82, 19.13], [-5.97, 7.08, 20.6], [1.98, 4.28, 20.53], [0.01, 2.78, 21.89], [-6.0, 5.55, 21.98], [3.96, 5.63, 21.98], [1.98, 4.06, 23.28], [-6.05, 6.97, 23.52], [3.85, 5.48, 24.64], [1.94, 2.79, 24.8], [-0.07, 2.38, 25.36], [1.62, 4.49, 25.69], [-1.99, 3.97, 6.55], [-0.0, 5.55, 7.32], [-2.0, 2.9, 7.99], [-0.0, 8.21, 7.91], [1.99, 6.77, 9.1], [-1.99, 4.09, 9.39], [-3.98, 2.82, 10.73], [1.99, 5.68, 10.67], [-0.0, 5.62, 10.71], [-1.99, 4.22, 12.09], [1.99, 7.04, 12.09], [-0.0, 5.63, 13.5], [-1.99, 2.82, 13.5], [0.0, 8.45, 13.5], [1.99, 7.04, 14.9], [-1.99, 4.22, 14.9], [0.0, 8.45, 16.31], [1.99, 5.63, 16.31], [-0.0, 5.63, 16.31], [-1.99, 4.22, 17.72], [1.99, 7.04, 17.72], [-0.0, 5.63, 19.13], [-1.99, 2.82, 19.13], [0.0, 8.45, 19.13], [-1.99, 1.44, 20.61], [-1.99, 4.28, 20.57], [-3.98, 2.83, 21.97], [1.98, 5.61, 21.91], [0.01, 5.69, 21.98], [-1.88, 4.22, 23.35], [-1.98, 1.42, 23.5], [-0.01, 5.81, 24.57], [-1.9, 2.91, 24.76], [-3.86, 2.86, 25.17], [-2.0, 4.63, 25.94], [-4.29, 10.42, 39.53], [1.36, 4.32, 38.65], [-5.28, 9.01, 36.68], [2.35, 5.73, 35.72], [1.35, 4.32, 33.86], [-4.29, 10.42, 32.94], [2.35, 5.73, 31.04], [-5.26, 9.02, 30.13], [-4.26, 10.44, 28.2], [-5.94, 5.32, 27.47], [-1.63, 8.54, 39.53], [-3.95, 8.07, 38.65], [-2.62, 7.14, 36.68], [-2.96, 9.48, 35.72], [-3.95, 8.08, 33.86], [-1.63, 8.55, 32.94], [-2.95, 9.48, 31.03], [-2.62, 7.14, 30.09], [-1.62, 8.52, 28.16], [-3.17, 3.43, 27.31], [1.02, 6.67, 39.53], [-1.3, 6.2, 38.65], [0.03, 5.26, 36.68], [-0.3, 7.61, 35.72], [-1.3, 6.2, 33.86], [1.02, 6.67, 32.94], [-0.32, 7.62, 31.04], [0.02, 5.3, 30.16], [0.97, 6.7, 28.17], [-0.62, 1.61, 27.44], [-6.28, 7.6, 39.53], [-0.63, 1.5, 38.65], [-7.27, 6.2, 36.68], [0.36, 2.91, 35.72], [-0.64, 1.51, 33.86], [-6.28, 7.61, 32.94], [0.36, 2.92, 31.05], [-7.28, 6.2, 30.13], [-6.28, 7.62, 28.28], [-4.01, 8.01, 27.34], [-3.62, 5.73, 39.53], [-5.94, 5.26, 38.65], [-4.61, 4.32, 36.68], [-4.95, 6.67, 35.72], [-5.95, 5.26, 33.86], [-3.62, 5.73, 32.94], [-4.95, 6.66, 31.04], [-4.62, 4.32, 30.1], [-3.65, 5.74, 28.27], [-1.42, 6.09, 27.4], [-0.97, 3.85, 39.53], [-3.29, 3.38, 38.65], [-1.96, 2.44, 36.68], [-2.29, 4.79, 35.72], [-3.29, 3.38, 33.86], [-0.97, 3.85, 32.94], [-2.31, 4.79, 31.04], [-1.98, 2.43, 30.12], [-0.94, 3.84, 28.38], [1.37, 4.33, 27.58]], "relaxed_positions_A": [[-1.99, 9.61, 6.55], [-3.98, 5.55, 7.32], [-2.0, 8.53, 7.99], [-3.98, 8.21, 7.91], [-1.99, 6.77, 9.1], [-1.99, 9.72, 9.39], [-3.98, 8.45, 10.73], [-1.99, 5.68, 10.67], [-3.98, 5.62, 10.71], [-1.99, 9.86, 12.09], [-1.99, 7.04, 12.09], [-3.98, 5.63, 13.5], [-1.99, 8.45, 13.5], [-3.98, 8.45, 13.5], [-1.99, 7.04, 14.9], [-1.99, 9.86, 14.9], [-3.98, 8.45, 16.31], [-1.99, 5.63, 16.31], [-3.98, 5.63, 16.31], [-1.99, 9.86, 17.72], [-1.99, 7.04, 17.72], [-3.98, 5.63, 19.13], [-1.99, 8.45, 19.13], [-3.98, 8.45, 19.13], [-2.01, 7.1, 20.64], [-5.95, 4.28, 20.47], [-4.05, 8.36, 22.13], [-1.98, 5.64, 21.91], [-3.95, 5.66, 22.03], [-1.99, 9.7, 23.13], [-1.96, 6.9, 23.7], [-3.95, 5.31, 24.59], [-1.94, 7.97, 25.28], [-4.0, 7.99, 25.39], [-5.98, 4.25, 25.65], [1.99, 3.97, 6.55], [-3.98, 11.18, 7.32], [1.98, 2.9, 7.99], [-0.0, 2.58, 7.91], [-5.97, 6.77, 9.1], [1.99, 4.09, 9.39], [-0.0, 2.82, 10.73], [-5.97, 5.68, 10.67], [-3.98, 11.25, 10.71], [1.99, 4.22, 12.09], [-5.97, 7.04, 12.09], [0.0, 0.0, 13.5], [1.99, 2.82, 13.5], [0.0, 2.82, 13.5], [-5.97, 7.04, 14.9], [1.99, 4.22, 14.9], [0.0, 2.82, 16.31], [-5.97, 5.63, 16.31], [0.0, 0.0, 16.31], [1.99, 4.22, 17.72], [-5.97, 7.04, 17.72], [0.0, 0.0, 19.13], [1.99, 2.82, 19.13], [0.0, 2.82, 19.13], [-5.94, 7.13, 20.6], [1.98, 4.33, 20.41], [0.07, 2.75, 21.94], [-6.0, 5.51, 22.01], [3.98, 5.68, 21.94], [1.91, 4.19, 23.09], [-6.03, 6.77, 23.76], [3.77, 4.97, 24.62], [1.89, 1.95, 25.51], [-0.25, 1.96, 25.47], [1.56, 3.85, 25.71], [-1.99, 3.97, 6.55], [-0.0, 5.55, 7.32], [-2.0, 2.9, 7.99], [-0.0, 8.21, 7.91], [1.99, 6.77, 9.1], [-1.99, 4.09, 9.39], [-3.98, 2.82, 10.73], [1.99, 5.68, 10.67], [-0.0, 5.62, 10.71], [-1.99, 4.22, 12.09], [1.99, 7.04, 12.09], [0.0, 5.63, 13.5], [-1.99, 2.82, 13.5], [0.0, 8.45, 13.5], [1.99, 7.04, 14.9], [-1.99, 4.22, 14.9], [0.0, 8.45, 16.31], [1.99, 5.63, 16.31], [0.0, 5.63, 16.31], [-1.99, 4.22, 17.72], [1.99, 7.04, 17.72], [0.0, 5.63, 19.13], [-1.99, 2.82, 19.13], [0.0, 8.45, 19.13], [-2.01, 1.53, 20.55], [-2.0, 4.3, 20.56], [-3.99, 2.8, 21.97], [2.0, 5.55, 21.9], [-0.03, 5.73, 21.94], [-1.85, 4.08, 23.36], [-2.0, 1.34, 23.47], [0.14, 5.47, 24.57], [-1.92, 2.75, 24.73], [-3.81, 2.61, 25.26], [-2.0, 4.37, 25.99], [-4.26, 10.14, 39.65], [1.39, 4.04, 38.76], [-5.25, 8.73, 36.8], [2.38, 5.45, 35.83], [1.38, 4.04, 33.98], [-4.26, 10.14, 33.06], [2.39, 5.45, 31.15], [-5.26, 8.73, 30.22], [-4.21, 10.13, 28.29], [-5.88, 5.02, 27.43], [-1.6, 8.26, 39.65], [-3.92, 7.79, 38.76], [-2.59, 6.86, 36.8], [-2.93, 9.2, 35.83], [-3.93, 7.8, 33.98], [-1.6, 8.27, 33.06], [-2.94, 9.21, 31.14], [-2.57, 6.87, 30.2], [-1.58, 8.23, 28.26], [-3.17, 3.14, 27.38], [1.05, 6.38, 39.65], [-1.27, 5.91, 38.76], [0.06, 4.98, 36.8], [-0.27, 7.33, 35.83], [-1.27, 5.92, 33.98], [1.05, 6.39, 33.06], [-0.28, 7.33, 31.15], [0.05, 5.0, 30.25], [1.01, 6.42, 28.27], [-0.59, 1.31, 27.44], [-6.25, 7.32, 39.65], [-0.6, 1.22, 38.76], [-7.24, 5.92, 36.8], [0.39, 2.63, 35.83], [-0.61, 1.23, 33.98], [-6.25, 7.33, 33.06], [0.39, 2.63, 31.16], [-7.24, 5.93, 30.19], [-6.23, 7.35, 28.32], [-3.95, 7.66, 27.49], [-3.59, 5.45, 39.65], [-5.91, 4.98, 38.76], [-4.59, 4.04, 36.8], [-4.92, 6.39, 35.83], [-5.92, 4.98, 33.98], [-3.59, 5.45, 33.06], [-4.92, 6.38, 31.14], [-4.61, 4.0, 30.19], [-3.62, 5.4, 28.38], [-1.35, 5.8, 27.42], [-0.94, 3.57, 39.65], [-3.26, 3.1, 38.76], [-1.93, 2.16, 36.8], [-2.26, 4.51, 35.83], [-3.26, 3.1, 33.98], [-0.94, 3.57, 33.06], [-2.28, 4.51, 31.16], [-1.94, 2.15, 30.22], [-0.91, 3.54, 28.45], [1.38, 4.07, 27.63]], "largest_force_eV_per_A": 0.079}, "notes_on_the_results": {"warnings": ["KTaO₃'s bare levels, and so the dipole, are those of its partly filled plane, and may be far from a real surface's. So may the line-up, where the crystals hardly bond.", "TaP has few states at its Fermi level, which its faces, strain or doping can therefore move, and it's calculated without spin–orbit coupling.", "Alone, the slab of TaP has rearranged, moving an atom of Ta by 2.0 Å. Its bare levels are that slab's, and the work is measured against it.", "The new slab is one more start, and not a search of the face's reconstructions, and the second joined cell is one more placing. A lower joined cell would have a higher work, and could have another line-up and dipole. The comparison with measurements had each search's own bare slabs and joined cell, so it doesn't test a work that is found this way.", "The two joined cells are within 0.15 J/m² of each other, so either may form."], "why_null": "Values of electron_barrier_eV, hole_barrier_eV, shortest_distance_across_A, interface_dipole_eV and bonding that aren't known to be sound are left out."}, "run_times": ["structure search with the learned potential PET-MAD and D3 (165 atoms): 484 s on 16 vCPUs (AMD EPYC).", "r²SCAN+rVV10 potentials and edges of a bulk crystal in our DFT code (5 atoms): 4 s on 16 vCPUs (AMD EPYC).", "HSE06 band edges of a bulk crystal in our DFT code (5 atoms): 6 s on 16 vCPUs (AMD EPYC).", "r²SCAN+rVV10 relaxation of a slab in our DFT code, 3 runs (60 to 165 atoms): 80 to 1,199 s each on 16 vCPUs (Intel Xeon).", "r²SCAN+rVV10 single point of a slab in our DFT code, 2 runs (105 to 165 atoms): 196 to 485 s each on 60 vCPUs (Intel Xeon).", "r²SCAN+rVV10 single point of a slab in our DFT code (60 atoms): 189 s on 16 vCPUs (Intel Xeon).", "r²SCAN+rVV10 single point of a slab in our DFT code, 2 runs (165 atoms): 438 to 559 s each on 60 vCPUs (AMD EPYC).", "r²SCAN+rVV10 single point of a slab in our DFT code (105 atoms): 163 s on 32 vCPUs (AMD EPYC).", "r²SCAN+rVV10 single point of a slab in our DFT code, 2 runs (60 atoms): 180 to 198 s each on 16 vCPUs (AMD EPYC, Intel Xeon).", "potentials and band edges of a bulk crystal in our DFT code, in r²SCAN+rVV10 (5 atoms): 5 s on 16 vCPUs (AMD EPYC).", "r²SCAN+rVV10 relaxation of a slab in our DFT code (60 atoms): 115 s on 8 vCPUs (AMD EPYC).", "search of a film's placings with the learned potential PET-MAD and D3 (165 atoms): 104 s on 16 vCPUs (AMD EPYC).", "r²SCAN+rVV10 relaxation of a slab in our DFT code (165 atoms): 2,682 s on 16 vCPUs (AMD EPYC).", "HSE06 band edges of KTaO₃, at listed points and over the zone, in our DFT code (5 atoms): 18 s on 16 vCPUs (Intel Xeon)."]}